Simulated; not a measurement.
{"series": "Paramagnetic Mn on a cation's site, where that cation's formal charge and the defect's charge add to +5, with S = 2", "what_changes": "the host or the site, and with them perhaps the atom that holds the spin", "about": "These values are gathered from the members' own records, and the series may have further members that aren't given here. A pair of members is compared in the methods that have both. The methods disagree on it if two put it in opposite orders, each by more than any stated margin, and it's otherwise too close to tell if one is within that margin. Signs are counted likewise. A percentage is null where the mean size is within the margin. Agreement between methods doesn't show that they're right.", "quantities": [{"quantity": "the isotropic hyperfine coupling of ⁵⁵Mn, in MHz", "methods_and_checks": ["These are calculated by DFT in VASP, in HSE06, a dielectric-dependent PBE0, r²SCAN and PBEsol, all at HSE06's static structure, with no spin–orbit coupling. Even in the hybrids, a small isotropic part can be off by tens of per cent or more for that reason, as each record's tests on radicals show. Each cell has one k-point. For the same spin density a coupling goes as 1/S. Against measured couplings, HSE06's median error in size was 7% for nuclei other than transition-metal guests' own, which passed our check, and 39% for those, which missed it: d³ and d⁵ ions were too small, and the d⁷ and d⁸ ions of Co, Ni and Cu too large."], "members": [{"member": "Mn_Hf(+1) in Hf₀.₅Zr₀.₅O₂ in hafnia's polar orthorhombic form, with Hf and Zr in alternate (001) planes", "note": "another state is close; a small coupling of Zr is rough", "HSE06": -99.7, "DD-PBE0": -99.4, "PBEsol": -91.5}, {"member": "Mn_Hf(+1) in hafnon, HfSiO₄", "note": "another state is close", "HSE06": -105.0, "DD-PBE0": -106.0, "PBEsol": -98.3}, {"member": "Mn_Hf(+1) in monoclinic HfO₂", "note": "another state is close", "HSE06": -95.7, "DD-PBE0": -96.1, "PBEsol": -90.5}, {"member": "Mn_Sn(+1) in rutile SnO₂", "HSE06": -100.0, "DD-PBE0": -101.0, "PBEsol": -91.8}, {"member": "Mn_Ti(+1) in anatase TiO₂", "note": "another state is close; perhaps not the lowest state", "HSE06": -103.0, "DD-PBE0": -101.0}, {"member": "Mn_Ti(+1) in rutile TiO₂", "note": "perhaps not the lowest state", "HSE06": -103.0, "DD-PBE0": -99.5, "PBEsol": -91.5}, {"member": "Mn_Y(+2) in bixbyite Y₂O₃", "note": "on site 1 of Y's 2 kinds (6 O at a mean 2.28 Å in the crystal); perhaps not the lowest state", "HSE06": -98.8, "DD-PBE0": -100.0, "PBEsol": -92.2}, {"member": "Mn_Zr(+1) in monoclinic ZrO₂", "note": "another state is close; a small coupling of Zr is rough", "HSE06": -98.6, "DD-PBE0": -98.5, "PBEsol": -90.7}]}, {"quantity": "the net spin in the space that is nearer to the guest than to any other atom, in electrons", "methods_and_checks": ["These are calculated by DFT in VASP, in HSE06, a dielectric-dependent PBE0, r²SCAN and PBEsol, all at HSE06's static structure, with no spin–orbit coupling. Even in the hybrids, a small isotropic part can be off by tens of per cent or more for that reason, as each record's tests on radicals show. Each cell has one k-point. For the same spin density a coupling goes as 1/S. Against measured couplings, HSE06's median error in size was 7% for nuclei other than transition-metal guests' own, which passed our check, and 39% for those, which missed it: d³ and d⁵ ions were too small, and the d⁷ and d⁸ ions of Co, Ni and Cu too large."], "members": [{"member": "Mn_Hf(+1) in Hf₀.₅Zr₀.₅O₂ in hafnia's polar orthorhombic form, with Hf and Zr in alternate (001) planes", "note": "another state is close; a small coupling of Zr is rough", "HSE06": 2.982, "DD-PBE0": 2.934, "r²SCAN": 2.843, "PBEsol": 2.723}, {"member": "Mn_Hf(+1) in hafnon, HfSiO₄", "note": "another state is close", "HSE06": 3.115, "DD-PBE0": 3.129, "r²SCAN": 2.95, "PBEsol": 2.813}, {"member": "Mn_Hf(+1) in monoclinic HfO₂", "note": "another state is close", "HSE06": 3.041, "DD-PBE0": 3.005, "r²SCAN": 2.892, "PBEsol": 2.765}, {"member": "Mn_Sn(+1) in rutile SnO₂", "HSE06": 2.965, "DD-PBE0": 2.953, "r²SCAN": 2.823, "PBEsol": 2.711}, {"member": "Mn_Ti(+1) in anatase TiO₂", "note": "another state is close; perhaps not the lowest state", "HSE06": 2.842, "DD-PBE0": 2.765, "r²SCAN": 2.715, "PBEsol": 2.594}, {"member": "Mn_Ti(+1) in rutile TiO₂", "note": "perhaps not the lowest state", "HSE06": 2.864, "DD-PBE0": 2.76, "r²SCAN": 2.729, "PBEsol": 2.61}, {"member": "Mn_Y(+2) in bixbyite Y₂O₃", "note": "on site 1 of Y's 2 kinds (6 O at a mean 2.28 Å in the crystal); perhaps not the lowest state", "HSE06": 3.039, "DD-PBE0": 3.048, "r²SCAN": 2.89, "PBEsol": 2.772}, {"member": "Mn_Zr(+1) in monoclinic ZrO₂", "note": "another state is close; a small coupling of Zr is rough", "HSE06": 2.993, "DD-PBE0": 2.944, "r²SCAN": 2.851, "PBEsol": 2.74}], "agreement": {"margin": 0.02, "all methods": {"on_each_member's_sign": {"agree": 8, "disagree": 0}, "on_each_pair's_order": {"agree": 23, "disagree": 0, "too_close_to_tell": 5}}, "DD-PBE0 against HSE06": {"on_each_member's_sign": {"agree": 8, "disagree": 0}, "on_each_pair's_order": {"agree": 23, "disagree": 0, "too_close_to_tell": 5}, "mean_difference": -0.0379, "mean_absolute_difference_as_percent_of_the_mean_size": 1.5, "mean_absolute_difference_in_changes_between_members_as_percent_of_their_mean_size": 45.5}, "r²SCAN against HSE06": {"on_each_member's_sign": {"agree": 8, "disagree": 0}, "on_each_pair's_order": {"agree": 24, "disagree": 0, "too_close_to_tell": 4}, "mean_difference": -0.144, "mean_absolute_difference_as_percent_of_the_mean_size": 4.8, "mean_absolute_difference_in_changes_between_members_as_percent_of_their_mean_size": 12.1}, "PBEsol against HSE06": {"on_each_member's_sign": {"agree": 8, "disagree": 0}, "on_each_pair's_order": {"agree": 24, "disagree": 0, "too_close_to_tell": 4}, "mean_difference": -0.264, "mean_absolute_difference_as_percent_of_the_mean_size": 8.9, "mean_absolute_difference_in_changes_between_members_as_percent_of_their_mean_size": 17.7}}}]}